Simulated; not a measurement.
{"material": "Fd-3m C(100) on I4/mmm Rb₂HgO₂(001)", "family": "junctions of semiconductors and insulators", "design": {"substrate": "Rb2HgO2", "film": "C", "fit": 1}, "method": "One abrupt interface between two stoichiometric slabs in vacuum, at 0 K, with the film strained to the substrate. Indices are on the axes of each space group's standard setting. Each crystal was relaxed beforehand in r²SCAN+rVV10 in VASP. The learned potential PET-MAD ranked its faces and endings, and with D3 chose the arrangement, and but for magnetic metals and some other magnets set the film's thinning and inner displacements and each slab's far face, which DFT holds as they are. r²SCAN+rVV10 in our DFT code (PAW, 480 eV, dipole correction) relaxed up to 6 Å on each side of the interface, and the same atoms of each slab alone, for up to three pairs of endings. The values are those of the pair with the highest work of separation less the cost of its two cuts, which is the potential's. A bare slab of diamond, Si, Ge or SiC is then run again, as a single point, from parallel and opposed spins on its atoms that lack a fourth neighbour. If that lowers it by over 0.02 J/m², the joined cell is run from the same start. The bare slab is also started with 2 µB on any atom that has only two neighbours, and relaxed from that. A cell that spin lowers by over 0.005 J/m², and leaves with a force of over 0.3 eV/Å, is relaxed again with it, and each cell's lowest state counts. That is done for the first pair of endings, and for any other that trails it by less than the first's bare slabs gain plus 0.15 J/m², and their ranking then counts each joined cell's gain too. Band edges are those of the unstrained bulk crystals in HSE06, plus any spin–orbit shift, lined up by the atoms' potentials in each slab's middle, and followed to the interface along any field there. The spin–orbit shifts of Rb₂HgO₂ are from r²SCAN in VASP.", "check_against_measurements": {"summary": "The valence offsets were compared with published measurements on 103 pairs, whatever face was measured, and the conduction offsets on 40, many of them derived from measured gaps. They were 0.91 and 0.93 eV off (root mean square). Half of the valence offsets were within 0.38 eV, but 19 missed by over 1 eV, and the worst by 3.9 eV. Sorted afterwards, those with a face that is said to be made neutral by a partly filled plane, or with a warning of a field, did no better than predicting no change, and those with a gap of over 6 eV were about 1.2 eV off. The work and the dipole are unchecked. About a fifth of the library was added after this comparison: most of its magnets, ordered alloys and semimetals, every crystal of over 24 atoms, and those with Pr, Nd or a noble gas.", "properties": {"valence offset": {"bar": "missed, with a mean error in a change of 0.92 eV, against a bar of 0.35 and 1.76 for predicting no change", "least_change_taken_as_resolved": "0.95 eV"}, "conduction offset": {"bar": "missed, with a mean error in a change of 0.70 eV, against a bar of 0.35 and 1.42 for predicting no change", "least_change_taken_as_resolved": "0.95 eV"}}}, "known_limit": "Our DFT code often warns that a k-mesh, which is shifted off Γ, lacks the crystal's symmetry. For 107 bulk crystals with that warning, the HSE06 gaps were within 0.1 eV of VASP's. Its effect on the slabs is untested.", "warnings": ["Nothing tests how far the two crystals would react in time, or whether this interface could be grown. Other faces, endings or oxygen contents can give very different values."], "caution": "Some of these results are doubtful; see the notes after them.", "substrate": {"formula": "Rb2HgO2", "space_group": "I4/mmm", "lattice_lengths_A": [4.087, 4.087, 14.263], "face": "(001)", "cells_in_the_ending": 1, "outer_planes_before_relaxing": "Rb, O at 0.4 Å, Hg at 2.4 Å", "on_the_relaxed_bare_face": "each element's outermost atom lies at a depth of 0.0 Å for Rb, 0.4 Å for O and 2.4 Å for Hg", "hse06_gap_eV": 3.38, "r2scan_rvv10_gap_without_spin_orbit_coupling_eV": 2.46, "spin_orbit_coupling_included": true, "bare_ionisation_energy_eV": 3.67, "bare_electron_affinity_eV": 0.28}, "film": {"formula": "C", "space_group": "Fd-3m", "lattice_lengths_A": [3.559, 3.559, 3.559], "face": "(100)", "cells_in_the_ending": 1, "outer_planes_before_relaxing": "C, C at 0.9 Å, C at 1.8 Å, C at 2.7 Å", "note": "The lattice lengths are the unstrained crystal's, and the bare levels the strained film's.", "hse06_gap_eV": 5.3, "r2scan_rvv10_gap_without_spin_orbit_coupling_eV": 4.34, "spin_orbit_coupling_included": false, "bare_ionisation_energy_eV": 6.69, "bare_electron_affinity_eV": 1.39}, "fit": "5 cells of C(100) on 2 of Rb₂HgO₂(001), with [031] along [1-10], in 33.4 Å² and 120 atoms; the film is strained by +2.7% and +2.7% in the plane and −0.6% along its normal", "values": {"valence_offset_eV": null, "conduction_offset_eV": null, "work_of_separation_J_per_m2": null, "shortest_distance_across_A": null, "interface_dipole_eV": null, "alignment": null}, "standard_errors": {}, "definitions": {"valence_offset_eV": "The film's valence edge less the substrate's.", "conduction_offset_eV": "The film's conduction edge less the substrate's.", "work_of_separation_J_per_m2": "The energy to part the interface into two relaxed slabs, with the film still strained.", "shortest_distance_across_A": "The shortest distance between an atom of the substrate and one of the film.", "interface_dipole_eV": "How far joining raises the film's levels against the substrate's, from where a common vacuum level puts them."}, "search": ["Rb₂HgO₂ ends, before relaxing and in one cell of its face, in Rb, O at 0.4 Å, Hg at 2.4 Å", "C ends, before relaxing and in one cell of its face, in C, C at 0.9 Å, C at 1.8 Å, C at 2.7 Å", "the far face of C, away from the interface, is capped with hydrogen, which the count of atoms includes"], "other_endings": [], "bonding": null, "structure": {"cell_A": [[4.087, 4.087, 0.0], [-4.087, 4.087, 0.0], [0.0, 0.0, 50.4]], "symbols": "Rb O Hg O Rb Rb O Hg O Rb Rb O Hg O Rb Rb O Hg O Rb Rb O Hg O Rb Rb O Hg O Rb C C C C C C C C C C C C C C C C H H C C C C C C C C C C C C C C C C H H C C C C C C C C C C C C C C C C H H C C C C C C C C C C C C C C C C H H C C C C C C C C C C C C C C C C H H", "substrate_atoms": 30, "positions_from_the_learned_potential_A": [[2.05, 2.05, 7.04], [0.01, 0.01, 7.55], [0.0, 0.01, 9.51], [4.09, 4.09, 11.48], [2.04, 2.04, 11.89], [0.0, 0.0, 14.24], [-2.04, 6.13, 14.65], [2.04, 2.04, 16.63], [2.04, 2.04, 18.61], [0.0, 0.0, 19.02], [2.04, 2.04, 21.38], [-4.08, 4.09, 21.74], [4.05, 4.07, 23.71], [4.0, 4.05, 25.65], [1.96, 2.01, 26.31], [-2.04, 2.05, 7.04], [0.01, 4.1, 7.55], [0.0, 4.09, 9.51], [-0.0, 4.09, 11.48], [2.04, 6.13, 11.89], [0.0, 4.09, 14.24], [-2.04, 2.04, 14.65], [2.04, 6.13, 16.63], [2.04, 6.13, 18.61], [0.0, 4.09, 19.02], [2.04, 6.13, 21.38], [0.0, 4.09, 21.74], [-0.03, 4.07, 23.71], [-0.05, 4.04, 25.65], [1.96, 6.12, 26.35], [0.15, 5.21, 42.35], [-1.12, 5.48, 41.52], [-1.53, 4.25, 40.63], [-0.3, 3.85, 39.75], [0.1, 5.07, 38.87], [-1.12, 5.48, 37.99], [-1.53, 4.26, 37.1], [-0.3, 3.85, 36.22], [0.1, 5.07, 35.34], [-1.12, 5.48, 34.45], [-1.53, 4.26, 33.57], [-0.32, 3.85, 32.68], [0.09, 5.09, 31.84], [-1.21, 5.55, 30.96], [-1.56, 4.32, 29.95], [-0.13, 4.44, 29.36], [0.47, 6.17, 42.62], [0.02, 4.81, 43.36], [2.6, 4.4, 42.35], [1.33, 4.66, 41.52], [0.92, 3.44, 40.63], [2.15, 3.03, 39.75], [2.56, 4.26, 38.87], [1.33, 4.67, 37.99], [0.92, 3.44, 37.1], [2.15, 3.03, 36.22], [2.56, 4.26, 35.34], [1.33, 4.67, 34.45], [0.92, 3.44, 33.57], [2.14, 3.03, 32.7], [2.58, 4.24, 31.84], [1.33, 4.67, 31.04], [0.94, 3.55, 30.01], [2.33, 3.56, 29.35], [-1.17, 1.26, 42.62], [2.47, 3.99, 43.36], [-0.67, 2.76, 42.35], [-1.94, 3.02, 41.52], [1.74, 5.89, 40.63], [-1.12, 1.4, 39.75], [-0.71, 2.62, 38.87], [-1.94, 3.03, 37.99], [1.74, 5.89, 37.1], [-1.12, 1.4, 36.22], [-0.71, 2.62, 35.34], [-1.94, 3.03, 34.45], [1.74, 5.89, 33.57], [-1.11, 1.39, 32.68], [-0.72, 2.62, 31.74], [-1.92, 3.0, 30.83], [1.71, 5.78, 30.0], [2.79, 4.88, 29.33], [-0.35, 3.72, 42.62], [-0.8, 2.35, 43.36], [1.79, 1.94, 42.35], [0.51, 2.21, 41.52], [0.1, 0.98, 40.63], [-2.76, 4.67, 39.75], [1.74, 1.8, 38.87], [0.51, 2.21, 37.99], [0.1, 0.99, 37.1], [-2.76, 4.67, 36.22], [1.74, 1.8, 35.34], [0.51, 2.21, 34.45], [0.1, 0.99, 33.57], [-2.76, 4.67, 32.68], [1.7, 1.83, 31.79], [0.5, 2.24, 30.83], [0.13, 0.87, 29.95], [-2.71, 4.84, 29.16], [2.1, 2.9, 42.62], [-2.43, 5.62, 43.36], [-3.12, 3.58, 42.35], [3.78, 3.84, 41.52], [-0.71, 6.71, 40.63], [0.51, 6.3, 39.75], [-3.17, 3.44, 38.87], [3.78, 3.85, 37.99], [-0.71, 6.71, 37.1], [0.51, 6.3, 36.22], [-3.17, 3.44, 35.34], [3.78, 3.85, 34.45], [-0.71, 6.71, 33.57], [0.52, 6.3, 32.7], [-3.13, 3.42, 31.79], [-0.21, 7.88, 30.95], [-0.71, 6.71, 30.03], [0.32, 5.76, 29.34], [-2.8, 4.53, 42.62], [0.84, 7.26, 43.36]], "relaxed_positions_A": [[2.05, 2.05, 7.04], [0.01, 0.01, 7.55], [0.0, 0.01, 9.51], [4.09, 4.09, 11.48], [2.04, 2.04, 11.89], [0.0, 0.0, 14.24], [-2.04, 6.13, 14.65], [2.04, 2.04, 16.63], [2.04, 2.04, 18.61], [0.0, 0.0, 19.02], [2.04, 2.04, 21.38], [-4.09, 4.09, 21.75], [4.04, 4.1, 23.72], [3.98, 4.1, 25.67], [1.97, 2.03, 26.3], [-2.04, 2.05, 7.04], [0.01, 4.1, 7.55], [0.0, 4.09, 9.51], [0.0, 4.09, 11.48], [2.04, 6.13, 11.89], [0.0, 4.09, 14.24], [-2.04, 2.04, 14.65], [2.04, 6.13, 16.63], [2.04, 6.13, 18.61], [0.0, 4.09, 19.02], [2.04, 6.13, 21.38], [0.0, 4.09, 21.78], [-0.03, 4.09, 23.75], [-0.06, 4.09, 25.7], [1.95, 6.18, 26.33], [0.18, 5.2, 42.36], [-1.09, 5.47, 41.53], [-1.5, 4.24, 40.63], [-0.28, 3.84, 39.76], [0.13, 5.06, 38.87], [-1.09, 5.47, 37.99], [-1.5, 4.25, 37.11], [-0.28, 3.84, 36.23], [0.13, 5.06, 35.34], [-1.09, 5.47, 34.46], [-1.5, 4.25, 33.57], [-0.29, 3.84, 32.68], [0.11, 5.08, 31.84], [-1.18, 5.53, 30.95], [-1.53, 4.32, 29.96], [-0.1, 4.44, 29.35], [0.5, 6.16, 42.62], [0.05, 4.8, 43.36], [2.63, 4.39, 42.36], [1.36, 4.65, 41.53], [0.95, 3.43, 40.63], [2.18, 3.02, 39.76], [2.58, 4.25, 38.87], [1.36, 4.66, 37.99], [0.95, 3.43, 37.11], [2.18, 3.02, 36.23], [2.58, 4.25, 35.34], [1.36, 4.66, 34.46], [0.95, 3.43, 33.57], [2.17, 3.02, 32.7], [2.61, 4.24, 31.84], [1.36, 4.66, 31.04], [0.97, 3.54, 30.0], [2.37, 3.57, 29.34], [-1.14, 1.26, 42.62], [2.5, 3.98, 43.36], [-0.64, 2.75, 42.36], [-1.91, 3.01, 41.53], [1.77, 5.88, 40.63], [-1.09, 1.39, 39.76], [-0.69, 2.61, 38.87], [-1.91, 3.02, 37.99], [1.77, 5.88, 37.11], [-1.09, 1.39, 36.23], [-0.69, 2.61, 35.34], [-1.91, 3.02, 34.46], [1.77, 5.88, 33.57], [-1.08, 1.39, 32.68], [-0.68, 2.61, 31.74], [-1.89, 3.0, 30.82], [1.75, 5.77, 30.0], [2.83, 4.88, 29.34], [-0.32, 3.71, 42.62], [-0.77, 2.35, 43.36], [1.81, 1.93, 42.36], [0.54, 2.2, 41.53], [0.13, 0.97, 40.63], [-2.73, 4.66, 39.76], [1.77, 1.79, 38.87], [0.54, 2.2, 37.99], [0.13, 0.98, 37.11], [-2.73, 4.66, 36.23], [1.77, 1.8, 35.34], [0.54, 2.2, 34.46], [0.13, 0.98, 33.57], [-2.73, 4.66, 32.68], [1.73, 1.82, 31.79], [0.53, 2.23, 30.82], [0.16, 0.9, 29.95], [-2.71, 4.69, 29.14], [2.13, 2.89, 42.62], [-2.4, 5.62, 43.36], [-3.09, 3.57, 42.36], [3.81, 3.83, 41.53], [-0.69, 6.7, 40.63], [0.54, 6.29, 39.76], [-3.14, 3.43, 38.87], [3.81, 3.84, 37.99], [-0.69, 6.7, 37.11], [0.54, 6.29, 36.23], [-3.14, 3.43, 35.34], [3.81, 3.84, 34.46], [-0.69, 6.7, 33.57], [0.54, 6.29, 32.7], [-3.1, 3.41, 31.79], [-0.19, 7.88, 30.95], [-0.68, 6.7, 30.01], [0.35, 5.75, 29.34], [-2.77, 4.53, 42.62], [0.87, 7.25, 43.36]], "largest_force_eV_per_A": 0.172}, "spins_of_the_dangling_bonds": ["from a start with 2 µB on any atom with only two neighbours, and in our DFT code's spheres, the 5 atoms with dangling bonds on C's joining face keep 0.11 to 0.66 µB, of both signs, when it's bare, and 0.04 to 0.08 µB, of both signs, in the joined cell, which started with parallel spins", "spin on the dangling bonds of its joining face lowers C's bare slab by 0.16 J/m², once it's relaxed again", "starting the dangling bonds with spin lowers the joined cell by 0.07 J/m², once it's relaxed again"], "notes_on_the_results": {"warnings": ["Alone, the slab of C has states deep in its gap, as a face that isn't fully reconstructed does. Its bare levels, the dipole and the work may therefore be far from a real surface's, and so may the line-up where the crystals hardly bond.", "The joined cell has next to no gap in r²SCAN, so the offsets depend on how the states there are filled.", "The dangling bonds' spins were started only in the collinear ways that the method names, on structures that were found without them. r²SCAN often favours magnetism too much, and the real face may have none.", "The bare face of C has an atom with only two neighbours. Such an atom's two spins can lie parallel or paired at nearly the same energy, with quite different levels."], "why_null": "Values of work_of_separation_J_per_m2, valence_offset_eV, conduction_offset_eV, shortest_distance_across_A, interface_dipole_eV, alignment and bonding that aren't known to be sound are left out."}, "run_times": ["structure search with the learned potential PET-MAD and D3 (120 atoms): 464 s on 16 vCPUs (AMD EPYC).", "r²SCAN+rVV10 potentials and edges of a bulk crystal in our DFT code, 2 runs (2 to 5 atoms): 5 to 7 s each on 16 vCPUs (AMD EPYC).", "HSE06 band edges of a bulk crystal in our DFT code, 2 runs (2 to 5 atoms): 4 to 8 s each on 16 vCPUs (AMD EPYC).", "r²SCAN+rVV10 relaxation of a slab in our DFT code, 3 runs (30 to 120 atoms): 38 to 2,230 s each on 16 vCPUs (AMD EPYC, Intel Xeon).", "r²SCAN+rVV10 single point of a slab in our DFT code, 3 runs (30 to 120 atoms): 16 to 123 s each on 16 vCPUs (AMD EPYC, Intel Xeon).", "r²SCAN+rVV10 single point of a slab, from further starts of its spins, in our DFT code, 7 runs (90 to 120 atoms): 72 to 390 s each on 16 vCPUs (Intel Xeon).", "r²SCAN+rVV10 relaxation of a slab, from further starts of its spins, in our DFT code, 4 runs (90 to 120 atoms): 678 to 2,844 s each on 16 vCPUs (Intel Xeon).", "HSE06 band edges of Rb₂HgO₂, at listed points and over the zone, in our DFT code (5 atoms): 11 s on 16 vCPUs (Intel Xeon).", "HSE06 band edges of C, at listed points and over the zone, in our DFT code (2 atoms): 6 s on 16 vCPUs (AMD EPYC)."]}